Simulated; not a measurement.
{"title": "Diffusion of Br through NiAl, as an interstitial", "series": ["Br in intermetallic compounds, between the sites", "Light impurities in NiAl, between the sites"], "method": "Plane-wave PAW DFT in VASP 6.6.1, in a neutral periodic cell of the ideal crystal, of fixed size, with no spin–orbit coupling. The supercells have no spin, though PBEsol tested the guest's main structures for a moment. The learned potentials PET-OMat-S 1.0 and PET-MAD-S 1.6 proposed structures and shaped the optimiser's steps, and give none of the values. r²SCAN relaxed them with quicker settings: a coarse 2×2×2 k-mesh, a smearing of 0.2 eV, a cutoff of 400 eV, and softer PAW datasets, some with fewer semicore shells. Those also gave the guest's force constants, by central differences with the host held still. Its final energies are single points at 500 eV, with the recommended or harder datasets, on a 5×5×5 mesh in the coarse mesh's density (Harris's energy), extrapolated from a smearing of 0.1 eV to none. For those each structure was given any symmetry that it had within 0.1 Å, and stretched to those datasets' lattice, which was relaxed at 800 eV. r²SCAN+rVV10, PBEsol and RPBE gave single points at those structures on the coarse mesh, stretched to each one's own lattice (for r²SCAN+rVV10 only to first order, by the pressure), and take r²SCAN's correction for the mesh and its force constants. Each relaxed its own gases and elements.", "search": "Between them the potentials found 8 forms and tried 71 paths. r²SCAN's runs on those that could matter numbered 8 for single points, 1 for relaxations and 1 for searches for saddles. Each new saddle that converged was followed down to its ends. Twenty random cases were searched again, harder and from another seed but with the same potentials. They gave no path that was over 0.02 eV (1%) lower. The guest may push out a host atom that stays near, but the crystal has no other defect. In a real film, grain boundaries are often much faster than the lattice.", "definitions": "A migration barrier is the highest saddle of the lowest path found on which the guest can travel without end in those directions, over its lowest form. Directions are on the conventional cell's three axes. The diffusivity is a lone interstitial's, from harmonic transition-state theory for each hop found, summed over the crystal's network of them. It counts only the guest's own vibrations, and leaves out the host's, tunnelling, recrossing, expansion, melting and changes of phase. The theory fails where a barrier is under a few kT, and an error of 0.1 eV is 0.75 decades at 400 °C. The activation energy and D₀ are those of the tangent to ln D against 1/kT. The permeability is the interstitials' steady flux times a film's thickness, with 1 bar of each named gas on one side and no guest on the other. It assumes a dilute solution, surfaces in equilibrium with the gases, and that no compound of the guest forms, so under a reactive gas it's only a coefficient, to be scaled down to the guest's real activity. A relaxation volume is the defect's swelling of the crystal at a fixed shape: the rise in the cell's pressure times its volume, over the bulk modulus for an even scaling of the perfect crystal. A free crystal's can differ much where the crystal is anisotropic or its atoms shift under pressure, and a small one even in sign. The strain energy is roughly what the even swelling would release, and hasn't been taken off.", "known_errors": "We found no sound measurement for this sort of guest and host, so these values are unchecked. In tests, a still finer mesh moved barriers by up to 0.04 eV (3%) in eight cases, harder datasets at 600 eV by up to 0.01 eV (1%) in six, and a self-consistent density by as much in five. The fine mesh's own correction can be 0.2 eV (about 10%), so the path that the coarse one chose may not be quite the lowest. The cell's size wasn't tested. Relaxation volumes come from the coarse mesh, and were up to 12% off for five interstitials, and probably about 20% for copper's vacancy, though one doubtful test gave 50%. A hop that seemed to lie well under the highest had only one single point, which can miss its top.", "doubts": ["Some of these results are doubtful; see the notes after them."], "host": {"name": "NiAl", "structure": "CsCl type", "space_group": "Pm-3m (221)", "r²SCAN lattice constants, Å": [2.862, 2.862, 2.862], "r²SCAN bulk modulus, under a uniform stretch with no relaxation, GPa": 180, "supercell": "108 sites, about 12 Å or more from their images", "formation energy, eV per atom": {"r²SCAN": -0.69, "r²SCAN+rVV10": -0.69, "PBEsol": -0.68, "RPBE": -0.64}, "r²SCAN mean Bader charges, e": {"Ni": -1.88, "Al": 1.88}}, "traps": "In r²SCAN, the Al vacancy binds this guest by 5.56 eV. That vacancy isn't a plain one: when alone a host atom takes another element's site. In r²SCAN, the Ni vacancy binds this guest by 3.91 eV. With vacancies in equilibrium, r²SCAN has at most about 10^-24 of the guests as interstitials at 400 °C. So a measured diffusivity would be that much lower, unless the guest moves faster with vacancies, which wasn't calculated. Such traps lower the effective diffusivity, but not the steady permeation by interstitials.", "values": {"migration barrier in all three dimensions, eV": {"static": {"r²SCAN": 0.37, "r²SCAN+rVV10": 0.38, "PBEsol": 0.38, "RPBE": 0.34}, "with zero-point energies": {"r²SCAN": 0.36, "r²SCAN+rVV10": 0.37, "PBEsol": 0.37, "RPBE": 0.33}}, "agreement": "r²SCAN, r²SCAN+rVV10, PBEsol and RPBE put the lowest static barrier from 0.34 to 0.38 eV, a spread of 11% of r²SCAN's value.", "diffusivity": {"log₁₀ D, with D in m²/s": {"100 °C": {"r²SCAN": -12.2, "r²SCAN+rVV10": -12.2, "PBEsol": -12.3, "RPBE": -11.7}, "400 °C": {"r²SCAN": -9.9, "r²SCAN+rVV10": -10.0, "PBEsol": -10.0, "RPBE": -9.7}, "800 °C": {"r²SCAN": -8.9, "r²SCAN+rVV10": -8.9, "PBEsol": -8.9, "RPBE": -8.8}}, "activation energy at 400 °C, eV": {"r²SCAN": 0.37, "r²SCAN+rVV10": 0.38, "PBEsol": 0.38, "RPBE": 0.34}, "log₁₀ D₀ at 400 °C, with D₀ in m²/s": {"r²SCAN": -7.2, "r²SCAN+rVV10": -7.2, "PBEsol": -7.2, "RPBE": -7.2}}, "log₁₀ of the permeability, in atoms m⁻¹ s⁻¹": {"under Br₂": {"100 °C": {"r²SCAN": -93.7, "r²SCAN+rVV10": -92.1, "PBEsol": -82.5, "RPBE": -85.7}, "400 °C": {"r²SCAN": -44.2, "r²SCAN+rVV10": -43.2, "PBEsol": -37.9, "RPBE": -39.7}, "800 °C": {"r²SCAN": -21.1, "r²SCAN+rVV10": -20.6, "PBEsol": -17.2, "RPBE": -18.3}}, "under HBr and H₂": {"100 °C": {"r²SCAN": -101.4, "r²SCAN+rVV10": -99.7, "PBEsol": -90.0, "RPBE": -92.5}, "400 °C": {"r²SCAN": -48.6, "r²SCAN+rVV10": -47.7, "PBEsol": -42.3, "RPBE": -43.7}, "800 °C": {"r²SCAN": -24.1, "r²SCAN+rVV10": -23.5, "PBEsol": -20.1, "RPBE": -21.0}}}}, "the lowest form, in r²SCAN": {"form": "The guest lies 1.52 Å from the nearest site, which is one of Al.", "guest's nearest atoms' distances, Å": {"Ni": [2.18, 2.18, 2.59, 2.59], "Al": [2.22, 2.22, 2.83, 2.83]}, "guest's Bader charge, e": -0.99, "guest's Bader volume, Å³": 17.4, "quanta of the guest's vibrations, meV": [26, 27, 35], "relaxation volume, Å³": 32.1, "strain energy of the fixed cell, eV": 0.46, "atoms around the guest (x y z from it, Å)": "Ni 1.21 -1.81 0.00; Ni 1.21 1.81 0.00; Al -0.81 0.00 2.06; Al -0.81 0.00 -2.06; Ni -2.11 1.49 0.00; Ni -2.11 -1.49 0.00; Al 2.42 0.00 -1.47; Al 2.42 0.00 1.47; Al -0.51 -2.88 -1.44; Al -0.51 -2.88 1.44; Al -0.51 2.88 -1.44; Al -0.51 2.88 1.44; Ni 0.94 1.41 2.93; Ni 0.94 -1.41 2.93; Ni 0.94 1.41 -2.93; Ni 0.94 -1.41 -2.93"}, "the highest saddle for travel in all three dimensions, in r²SCAN": {"on a hop in which": "the guest moves 1.3 Å", "form": "The guest lies 1.34 Å from the nearest site, which is one of Al. Site with no atom of its own within 0.7 Å: Al (1.3 Å from the guest). An atom of Al (2.2 Å from the guest) lies off the sites, or shares one.", "guest's nearest atoms' distances, Å": {"Ni": [2.15, 2.15], "Al": [2.19, 2.41, 2.41]}, "guest's Bader charge, e": -1.09, "guest's Bader volume, Å³": 17.9, "quanta of the guest's vibrations across the path, meV": [33, 36], "relaxation volume, Å³": 32.6, "strain energy of the fixed cell, eV": 0.47, "atoms around the guest (x y z from it, Å)": "Ni 0.70 -1.90 -0.70; Ni 0.70 1.90 -0.70; Al -1.55 0.00 1.55; Al -1.06 0.00 -2.17; Al 2.17 0.00 1.06; Al 2.00 0.00 -2.00; Ni -2.51 1.43 -0.45; Ni 0.45 1.43 2.51; Ni -2.51 -1.43 -0.45; Ni 0.45 -1.43 2.51; Al -0.95 -2.90 0.95; Al -0.95 2.90 0.95"}, "path": {"about": "These hops can be repeated without end, with any steps between forms that differ by under 0.35 Å, which are taken to have no barrier and aren't listed. Energies here are r²SCAN's with the quicker settings, which can be 0.1 eV or more off, over form A, which is the lowest. A form with no energy wasn't fully relaxed in DFT, and its shape may be a learned potential's.", "forms": {"A": {"energy, eV": 0.0, "form": "The guest lies 1.52 Å from the nearest site, which is one of Al.", "guest's nearest atoms' distances, Å": {"Ni": [2.18, 2.18, 2.59, 2.59], "Al": [2.22, 2.22, 2.83, 2.83]}}}, "hops": [{"from": "A", "to": "A", "top, eV": null, "note": "No saddle was shown to join these forms. The path is a learned potential's or a straight one, which DFT checked only by single points."}, {"from": "A", "to": "A", "in which": "the guest moves 1.3 Å", "top, eV": 0.36}]}, "notes_on_the_results": {"doubts": ["The fixed cell holds 0.46 eV of strain with the lowest interstitial, and in a larger one its energy would probably be lower by half of that or more.", "The fixed cell holds 0.47 eV of strain with the highest saddle, and in a larger one its energy would probably be lower by half of that or more."]}, "run_times": ["a perfect crystal, relaxed in r²SCAN in VASP, 4 runs (1 to 2 atoms): 49 to 99 s each on 32 vCPUs (AMD EPYC).", "a perfect crystal, relaxed in PBEsol in VASP, 3 runs (1 to 2 atoms): 27 to 43 s each on 32 vCPUs (AMD EPYC, Intel Xeon).", "a perfect crystal, relaxed in RPBE in VASP, 3 runs (1 to 2 atoms): 27 to 74 s each on 32 vCPUs (AMD EPYC, Intel Xeon).", "a perfect crystal, relaxed in r²SCAN+rVV10 in VASP, 3 runs (1 to 2 atoms): 52 to 110 s each on 32 vCPUs (AMD EPYC, Intel Xeon).", "a reference gas, relaxed in r²SCAN in VASP, with its vibrations, 3 runs (2 atoms): 171 to 225 s each on 16 vCPUs (AMD EPYC).", "a reference gas, relaxed in PBEsol in VASP, with its vibrations, 3 runs (2 atoms): 78 to 195 s each on 16 vCPUs (AMD EPYC).", "a reference gas, relaxed in RPBE in VASP, with its vibrations, 3 runs (2 atoms): 80 to 177 s each on 16 vCPUs (AMD EPYC).", "a reference gas, relaxed in r²SCAN+rVV10 in VASP, with its vibrations, 3 runs (2 atoms): 389 to 766 s each on 16 vCPUs (AMD EPYC).", "single points in r²SCAN and r²SCAN+rVV10 in VASP, with Bader charges by critic2, and r²SCAN's levels on the fine mesh, 3 runs (108 to 109 atoms): 1,374 to 3,678 s each on 32 vCPUs (AMD EPYC, Intel Xeon).", "a PBEsol single point in VASP, on the coarse mesh, 3 runs (108 to 109 atoms): 590 to 630 s each on 16 vCPUs (AMD EPYC).", "a RPBE single point in VASP, on the coarse mesh, 3 runs (108 to 109 atoms): 620 to 832 s each on 16 vCPUs (AMD EPYC, Intel Xeon).", "a search for forms and paths with the learned potential PET-OMat-S 1.0, which only proposes structures (109 atoms): 371 s on 8 vCPUs (AMD EPYC).", "a search for forms and paths with the learned potential PET-MAD-S 1.6, which only proposes structures (109 atoms): 462 s on 8 vCPUs (Intel Xeon).", "the choice of the next runs, with any further paths from the learned potential PET-OMat-S 1.0, 3 runs: 2 to 3 s each on 4 vCPUs (AMD EPYC, Intel Xeon).", "a r²SCAN single point in VASP, to screen a proposed structure, 8 runs (109 atoms): 479 to 1,380 s each on 16 vCPUs (AMD EPYC, Intel Xeon).", "a r²SCAN relaxation in VASP, with the guest's force constants (109 atoms): 1,363 s on 32 vCPUs (AMD EPYC).", "a r²SCAN search for a saddle in VASP, with the guest's force constants and a descent to its ends (109 atoms): 6,663 s on 32 vCPUs (AMD EPYC).", "PBEsol single points in VASP, with and without spin, 2 runs (109 atoms): 1,482 to 1,612 s each on 16 vCPUs (AMD EPYC)."]}